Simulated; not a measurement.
{"formula": "Ag2MnGeS4", "space_group": "Pna2_1", "property": "orbital make-up of the electronic states", "method": {"name": "r²SCAN, with Löwdin's projections of the states", "program": "our DFT code", "known_error": "In our tests on 61 crystals, our DFT code and VASP agreed within 0.05 eV on a centre and 1 point on a share nine times in ten, but another choice of orbitals often changes a share by 10 to 60% of itself, and typically moves a centre by 0.1 eV, or by 0.3 for an early metal's d and 0.7 for a metal's p."}, "notes": ["Our DFT code projects the states on free atoms' orbitals, made orthogonal by Löwdin's method, and our own script averages over energy, so counts and shares are approximate.", "A shell's centre is the mean energy of the middle 80% of its filled states, over all its element's atoms, and its marks are the means around their 10% and 90% points. Its count includes its share of the bonds, so a formally empty shell has one too.", "Energies are from the valence-band top, and states are counted down to −12 eV, or −17 for Ge 4s, Ge 4p and S 3p. A shell may have gaps between its marks, so its centre is a mean and needn't be a level. Weight in a distant band can pull a mark far out, and the centre too.", "The shares of the highest filled and the lowest empty state are means over any states that are degenerate with them. Those within 0.3 eV can differ, since a flatter band nearby can outweigh that state.", "The rest of the states lies in shells that aren't named, such as most elements' outer s, or in no orbital, as between the atoms. At the lowest empty state it is so large that the named shells are a poor description. Most metals' empty p shells aren't projected on, so their neighbours' counts and shares take in part of that weight.", "The remaining notes are on the crystal's structure and ground state.", "r²SCAN can choose the wrong magnetic order, or give one to a crystal that really has none."], "caution": "The crystal's structure or ground state is in some doubt; see the notes after the results.", "structure": {"cell": {"a": 13.54, "b": 7.969, "c": 6.56}, "sites": [["Ag", "4a", 0.0746, 0.2415, 0], ["Ag", "4a", 0.1601, 0.9904, 0.4867], ["Mn", "4a", 0.1613, 0.4852, 0.4991], ["Ge", "4a", 0.0901, 0.737, 0.0037], ["S", "4a", 0.0659, 0.2468, 0.6117], ["S", "4a", 0.0962, 0.7295, 0.6641], ["S", "4a", 0.1635, 0.5104, 0.1314], ["S", "4a", 0.1668, 0.9713, 0.1046]], "relaxed_in": "r²SCAN", "starting_structure": "a guess, made by putting other elements into another crystal's structure, and relaxing or resizing it with learned potentials"}, "values": {"filled_shells": {"Ag 4d": {"electrons_per_atom": 9.8, "centre_eV": -3.05, "lower_mark_eV": -4.4, "upper_mark_eV": -1.2}, "Mn 3d": {"electrons_per_atom": 5.3, "centre_eV": -2.7, "lower_mark_eV": -4.3, "upper_mark_eV": -0.9}, "Ge 4s": {"electrons_per_atom": 1.2, "centre_eV": -10.58, "lower_mark_eV": -14.5, "upper_mark_eV": -6.8}, "Ge 4p": {"electrons_per_atom": 2.2, "centre_eV": null, "lower_mark_eV": null, "upper_mark_eV": -2.3}, "S 3p": {"electrons_per_atom": 4.8, "centre_eV": -3.18, "lower_mark_eV": -5.6, "upper_mark_eV": -0.7}}, "shares_within_0.3_eV_of_the_valence_band_top_percent": {"S 3p": 61, "Ag 4d": 21, "Mn 3d": 14, "Ge 4p": 1, "the rest": 3}, "shares_within_0.3_eV_of_the_conduction_band_bottom_percent": {"S 3p": 25, "Mn 3d": 25, "Ge 4s": 18, "Ag 4d": 2, "Ge 4p": 1, "the rest": 29}, "shares_of_the_highest_filled_state_percent": {"S 3p": 63, "Ag 4d": 19, "Mn 3d": 15, "the rest": 2}, "shares_of_the_lowest_empty_state_percent": {"Ge 4s": 16, "S 3p": 15, "Mn 3d": 3, "Ag 4d": 1, "the rest": 64}}, "ground_state": {"method": "r²SCAN", "program": "our DFT code", "energy_above_hull_meV_per_atom": 0, "magnetic_order": "antiferromagnetic"}, "notes_on_the_results": {"notes": ["Part of Ge 4p lies far down, among the s bands, which pull its lower mark down to −13.1 eV, and can pull its centre too, which comes out at −6.89 eV, so neither is given as a value.", "The remaining notes are on the crystal's structure and ground state.", "Without a U, the gap in r²SCAN of a compound with moments on an open d shell can be several times too narrow."]}, "run_times": {"this_property": ["Our DFT code, r²SCAN single point with density of states (32 atoms, 48 k-points, 252-point k-mesh for the density of states, spin-polarised): 8.3 min on 16 vCPUs (AMD EPYC)."]}}